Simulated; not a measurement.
{"property": "how strain changes a point defect's energies", "host": "rock-salt MgO", "formula": "MgO", "defect": "Re on a site of Mg", "symbol": "Re_Mg", "method": "Plane-wave PAW DFT, in a supercell of 160 sites with one k-point away from Γ, Gaussian smearing of 0.01 eV and no symmetry, at 0 K and without vibrations, dispersion or spin–orbit coupling. Each charge starts from its own lowest site, structure and spin, which a search of many sites, rebonded shapes and random moves had found in r²SCAN and HSE06, without strain. HSE06 relaxed the atoms to 0.005 eV/Å without strain, and to 0.01 at each strain of the series. DD-r²SCAN and r²SCAN each moved the atoms again, without strain. Each method has its own lattice and elastic constants, and its cutoff's middle is 510 eV in HSE06, 570 eV in DD-r²SCAN and 570 eV in r²SCAN. DD-r²SCAN is a dielectric-dependent global hybrid on r²SCAN, whose 33.3% of exact exchange is the inverse of r²SCAN's optical permittivity. G₀W₀ gives only the slope of the host's gap, on r²SCAN's orbitals and lattice and among 6×6×6 k-points. Each relaxed cell was searched for lower electronic states, with an open shell's net spin held. A strained one starts from the unstrained structure and magnetic order, so another form may come lower under strain. Dipoles come from the stress less the perfect supercell's, averaged over the defect's own symmetry. Charged formation energies have Kumagai and Oba's correction, with r²SCAN's static permittivity and its slope in the strain. Their dipoles take the band edge's own slope, in place of the program's estimated offset.", "known_error": "Against measurements, and as a share of their mean size, HSE06 missed the volumes of 12 dopants in Si, Ge, GaAs and diamond by 20% on average, the pressure shifts of 16 levels in Si, Ge, GaAs and InP by 19%, and the traceless dipoles of 6 defects in Si and diamond by 26%, with every clear sign right. Most of those levels' shifts are largely the band's own. No other host was checked, and so no oxide or nitride.", "definitions": "Strain and stress are positive in tension. The conventional cell's a lies along x and its b in the plane of x and y, and tensors are listed as xx, yy, zz, yz, xz and xy. The elastic dipole is minus the formation energy's slope in the strain, with the atoms' chemical potentials fixed. The relaxation volume is that energy's slope in the pressure, where 1 Å³ is 6.24 meV/GPa. It's the crystal's change of volume at a fixed number of sites. An atom's listed neighbours are only its nearest, and may leave out bonds that are over about a tenth longer. A charged defect's values depend on where its electrons go, and have the Fermi level tied to the valence band's top unless they name the conduction band. Where a strain splits either edge, dipoles and slopes take its mean, while the series takes the highest valence state and the lowest conduction one. Under biaxial strain the crystal is a film on the named plane with a free face, and under uniaxial stress a bar along the named direction with free sides, both by linear elasticity. Slopes are for the printed orientation under each equivalent plane or direction. The series takes at each sign the one that lowers the energy most, as if the defect could turn. Each charge is oriented and turned by itself, so the difference of two charges' printed slopes needn't be a level's.", "notes": ["By the search it can also take the charge -1, +3 and +4, at which it wasn't strained.", "All the methods share a supercell and k-point that needn't have the host's symmetry. Where an unpaired electron has nearly equal orbitals to choose from, that can pick one or turn the dipole."], "host_crystal": {"space_group": "Fm-3m", "a_b_c_Å": {"HSE06": [4.202, 4.202, 4.202], "DD-r²SCAN": [4.166, 4.166, 4.166], "r²SCAN": [4.204, 4.204, 4.204]}, "volume_per_atom_Å3": {"HSE06": 9.27, "DD-r²SCAN": 9.04, "r²SCAN": 9.29}, "bulk_modulus_GPa": {"HSE06": 167, "DD-r²SCAN": 181, "r²SCAN": 167}, "elastic_constants_in_HSE06_GPa": {"C11": 306, "C12": 97, "C44": 155}, "band_gap_eV": {"HSE06": 6.55, "DD-r²SCAN": 8.94, "r²SCAN": 5.69}, "gap_under_pressure_meV_per_GPa": {"HSE06": 64.5, "DD-r²SCAN": 64.7, "r²SCAN": 61.2, "G₀W₀": 73.0}, "dipole_to_add_per_unit_charge_for_the_conduction_band_in_HSE06_eV": [10.8, 10.8, 10.8, 0.0, 0.0, 0.0]}, "states": [{"charge": 2, "net_spin_μB": 3, "structure_in_HSE06": {"point_group_within_0.04_Å": "m-3m", "in_words": "One Re has 6 O at 2.04 Å, and lies on a site of Mg, which in the perfect crystal has 6 neighbours at a mean 2.10 Å. The largest moments, in μB, are 2.22 on Re, 0.10 on O, 0.10 on O and 0.10 on O.", "nearest_atoms_Å": ["Re 0.00 0.00 0.00", "O -2.04 0.00 0.00", "O 0.00 2.04 0.00", "O 0.00 0.00 -2.04", "O 0.00 0.00 2.04", "O 0.00 -2.04 0.00", "O 2.04 0.00 0.00"]}, "Bader_charges_and_volumes_in_HSE06": "Re +2.19 e and 11.1 Å³; the perfect host's Mg +1.74 e and 4.5 Å³; the perfect host's O -1.74 e and 14.1 Å³", "elastic_dipole_eV": {"HSE06": [6.2, 6.2, 6.2, 0.0, 0.0, 0.0], "DD-r²SCAN": [6.7, 6.7, 6.7, 0.0, 0.0, 0.0], "r²SCAN": [6.6, 6.6, 6.6, 0.0, 0.0, 0.0]}, "relaxation_volume_Å3": {"HSE06": 5.9, "DD-r²SCAN": 6.0, "r²SCAN": 6.3}, "relaxation_volume_with_the_Fermi_level_at_the_conduction_band_Å3": {"HSE06": 26.6, "DD-r²SCAN": 26.7, "r²SCAN": 26.0}, "slopes_of_the_formation_energy": {"meV_per_%_of_biaxial_strain": {"(0 0 1), (0 1 0), (1 0 0)": {"HSE06": -84, "DD-r²SCAN": -94, "r²SCAN": -92}}, "meV_per_%_of_strain_under_uniaxial_stress": {"[1 1 0], [1 -1 0], [1 0 -1], [0 1 1], [1 0 1], [0 1 -1]": {"HSE06": -40, "DD-r²SCAN": -44, "r²SCAN": -44}}}}, {"charge": 1, "net_spin_μB": 2, "structure_in_HSE06": {"point_group_within_0.04_Å": "4/mmm", "in_words": "One Re has 6 O at 2.06 to 2.13 Å, and lies on a site of Mg, which in the perfect crystal has 6 neighbours at a mean 2.10 Å. The largest moments, in μB, are 1.52 on Re, 0.10 on O and 0.10 on O.", "nearest_atoms_Å": ["Re 0.00 0.00 0.00", "O 0.00 2.06 0.00", "O 0.00 -2.06 0.00", "O -2.13 0.00 0.00", "O 0.00 0.00 -2.13", "O 0.00 0.00 2.13", "O 2.13 0.00 0.00"]}, "Bader_charges_and_volumes_in_HSE06": "Re +1.66 e and 12.9 Å³", "elastic_dipole_eV": {"HSE06": [4.2, 2.5, 4.2, 0.0, 0.0, 0.0], "DD-r²SCAN": [5.0, 3.1, 5.0, 0.0, 0.0, 0.0], "r²SCAN": [4.7, 2.8, 4.7, 0.0, 0.0, 0.0]}, "relaxation_volume_Å3": {"HSE06": 3.5, "DD-r²SCAN": 3.8, "r²SCAN": 3.9}, "relaxation_volume_with_the_Fermi_level_at_the_conduction_band_Å3": {"HSE06": 13.8, "DD-r²SCAN": 14.2, "r²SCAN": 13.7}, "slopes_of_the_formation_energy": {"meV_per_%_of_biaxial_strain": {"(0 0 1), (1 0 0)": {"HSE06": -40, "DD-r²SCAN": -51, "r²SCAN": -46}, "(0 1 0)": {"HSE06": -68, "DD-r²SCAN": -81, "r²SCAN": -76}}, "meV_per_%_of_strain_under_uniaxial_stress": {"[1 1 0], [1 -1 0], [0 1 1], [0 1 -1]": {"HSE06": -19, "DD-r²SCAN": -24, "r²SCAN": -22}, "[1 0 -1], [1 0 1]": {"HSE06": -33, "DD-r²SCAN": -38, "r²SCAN": -36}}}}, {"charge": 0, "net_spin_μB": 1, "structure_in_HSE06": {"point_group_within_0.04_Å": "4/mmm", "in_words": "One Re has 6 O at 2.16 to 2.22 Å and 12 Mg at 2.96 to 2.99 Å, and lies on a site of Mg, which in the perfect crystal has 6 neighbours at a mean 2.10 Å. The largest moments, in μB, are 0.77 on Re.", "nearest_atoms_Å": ["Re 0.00 0.00 0.00", "O 0.00 0.00 -2.16", "O 0.00 -2.16 0.00", "O 0.00 2.16 0.00", "O 0.00 0.00 2.16", "O 2.22 0.00 0.00", "O -2.22 0.00 0.00", "Mg -2.10 0.00 2.09", "Mg 2.10 0.00 2.09", "Mg 2.10 2.09 0.00", "Mg 2.10 0.00 -2.09", "Mg 2.10 -2.09 0.00", "Mg -2.10 2.09 0.00", "Mg -2.10 0.00 -2.09", "Mg -2.10 -2.09 0.00", "Mg 0.00 -2.12 2.12", "Mg 0.00 -2.12 -2.12", "Mg 0.00 2.12 2.12", "Mg 0.00 2.12 -2.12"]}, "Bader_charges_and_volumes_in_HSE06": "Re +1.08 e and 14.8 Å³", "elastic_dipole_eV": {"HSE06": [4.7, 2.8, 2.8, 0.0, 0.0, 0.0], "DD-r²SCAN": [5.7, 3.6, 3.6, 0.0, 0.0, 0.0], "r²SCAN": [5.1, 3.1, 3.1, 0.0, 0.0, 0.0]}, "relaxation_volume_Å3": {"HSE06": 3.3, "DD-r²SCAN": 3.8, "r²SCAN": 3.6}, "slopes_of_the_formation_energy": {"meV_per_%_of_biaxial_strain": {"(0 0 1), (0 1 0)": {"HSE06": -58, "DD-r²SCAN": -71, "r²SCAN": -63}, "(1 0 0)": {"HSE06": -26, "DD-r²SCAN": -38, "r²SCAN": -30}}, "meV_per_%_of_strain_under_uniaxial_stress": {"[1 1 0], [1 -1 0], [1 0 -1], [1 0 1]": {"HSE06": -27, "DD-r²SCAN": -33, "r²SCAN": -30}, "[0 1 1], [0 1 -1]": {"HSE06": -12, "DD-r²SCAN": -18, "r²SCAN": -14}}}}], "levels": [{"transition": "(+2/+1)", "above_the_valence_band_eV": {"HSE06": 3.63, "DD-r²SCAN": 4.69, "r²SCAN": 2.93}, "growth_of_its_distance_from_the_valence_band_meV_per_GPa": {"HSE06": -15, "DD-r²SCAN": -13, "r²SCAN": -15}, "growth_of_its_distance_from_the_conduction_band_meV_per_GPa": {"HSE06": 80, "DD-r²SCAN": 78, "r²SCAN": 77}}, {"transition": "(+1/0)", "above_the_valence_band_eV": {"HSE06": 4.62, "DD-r²SCAN": 5.79, "r²SCAN": 3.87}, "growth_of_its_distance_from_the_valence_band_meV_per_GPa": {"HSE06": -1, "DD-r²SCAN": 0, "r²SCAN": -2}, "growth_of_its_distance_from_the_conduction_band_meV_per_GPa": {"HSE06": 66, "DD-r²SCAN": 65, "r²SCAN": 63}}], "agreement_of_the_methods": "Each of the defect's volumes and slopes has 3 methods. Of the 18 that aren't close to zero, they agree on every sign, and their range is a median 13% of the largest size. They agree on the order of the charges' volumes.", "series_in_HSE06": {"hydrostatic_pressure": {"volume_change_%": [-1.5, 0.0, 1.5], "pressure_GPa": [2.59, 0.0, -2.42], "band_gap_eV": [6.718, 6.554, 6.395], "charge_+2": {"change_in_formation_energy_meV": [96, 0, -91], "the_same_at_the_conduction_band_meV": [423, 0, -410], "mean_distance_from_Re_to_its_6_nearest_O_Å": [2.03, 2.035, 2.04]}, "charge_+1": {"change_in_formation_energy_meV": [58, 0, -53], "the_same_at_the_conduction_band_meV": [221, 0, -212], "mean_distance_from_Re_to_its_6_nearest_O_Å": [2.099, 2.106, 2.113]}, "charge_0": {"change_in_formation_energy_meV": [54, 0, -49], "mean_distance_from_Re_to_its_6_nearest_O_Å": [2.169, 2.178, 2.187]}, "(+2/+1)_above_the_valence_band_eV": [3.595, 3.634, 3.672], "(+1/0)_above_the_valence_band_eV": [4.613, 4.616, 4.619]}, "biaxial_strain_on_(0 0 1)_unless_another_is_named": {"strain_%": [-2.0, -1.0, 0.0, 1.0, 2.0], "stress_GPa": [-7.76, -3.63, 0.0, 3.2, 6.02], "volume_change_per_unit_strain": 1.36, "band_gap_eV": [6.792, 6.671, 6.554, 6.392, 6.232], "rise_of_the_valence_top_beyond_its_mean_slope_meV": [51, 29, 0, 15, 28], "charge_+2": {"change_in_formation_energy_meV": [282, 144, 0, -53, -108], "the_same_at_the_conduction_band_meV": [757, 378, 0, -377, -753], "mean_distance_from_Re_to_its_6_nearest_O_Å": [2.025, 2.03, 2.035, 2.039, 2.043]}, "charge_+1": {"plane": ["(0 0 1)", "(0 0 1)", null, "(0 1 0)", "(0 1 0)"], "change_in_formation_energy_meV": [159, 75, 0, -47, -86], "the_same_at_the_conduction_band_meV": [396, 192, 0, -210, -409], "mean_distance_from_Re_to_its_6_nearest_O_Å": [2.094, 2.101, 2.106, 2.113, 2.12]}, "charge_0": {"plane": ["(1 0 0)", "(1 0 0)", null, "(0 0 1)", "(0 0 1)"], "change_in_formation_energy_meV": [84, 34, 0, -50, -86], "mean_distance_from_Re_to_its_6_nearest_O_Å": [2.164, 2.171, 2.178, 2.186, 2.194]}, "(+2/+1)_above_the_valence_band_eV": [3.51, 3.565, 3.634, 3.639, 3.655], "(+1/0)_above_the_valence_band_eV": [4.541, 4.574, 4.616, 4.613, 4.616]}, "uniaxial_stress_along_[1 1 0]_unless_another_is_named": {"strain_%": [-1.0, 0.0, 1.0], "stress_GPa": [-3.36, 0.0, 3.15], "volume_change_per_unit_strain": 0.65, "band_gap_eV": [6.59, 6.554, 6.438], "rise_of_the_valence_top_beyond_its_mean_slope_meV": [33, 0, 45], "charge_+2": {"change_in_formation_energy_meV": [106, 0, 50], "the_same_at_the_conduction_band_meV": [177, 0, -183], "mean_distance_from_Re_to_its_6_nearest_O_Å": [2.033, 2.035, 2.037]}, "charge_+1": {"direction": ["[1 1 0]", null, "[1 0 -1]"], "change_in_formation_energy_meV": [52, 0, 11], "the_same_at_the_conduction_band_meV": [88, 0, -105], "mean_distance_from_Re_to_its_6_nearest_O_Å": [2.103, 2.106, 2.109]}, "charge_0": {"direction": ["[0 1 1]", null, "[1 1 0]"], "change_in_formation_energy_meV": [13, 0, -29], "mean_distance_from_Re_to_its_6_nearest_O_Å": [2.175, 2.178, 2.182]}, "(+2/+1)_above_the_valence_band_eV": [3.581, 3.634, 3.595], "(+1/0)_above_the_valence_band_eV": [4.576, 4.616, 4.575]}}, "run_times": ["HSE06 relaxation and search for lower states of the perfect supercell, in the DFT code (160 atoms): 27 s on one H100.", "HSE06 relaxation and search for lower states, in the DFT code, 3 runs (160 atoms): 29 to 50 s each on one H100.", "HSE06 relaxations and searches for lower states under strain of the perfect supercell, in the DFT code, 2 runs (160 atoms): 40 to 42 s each on one H100.", "HSE06 relaxations and searches for lower states under strain of the perfect supercell, in the DFT code, 5 runs (160 atoms): 38 to 85 s each on one H200.", "HSE06 relaxations and searches for lower states under strain, in the DFT code, 3 runs (160 atoms): 149 to 298 s each on one H100.", "DD-r²SCAN relaxation and search for lower states of the perfect supercell, in the DFT code (160 atoms): 33 s on one H200.", "DD-r²SCAN relaxation and search for lower states, in the DFT code, 3 runs (160 atoms): 36 to 79 s each on one H100.", "r²SCAN relaxation and search for lower states of the perfect supercell, in the DFT code (160 atoms): 104 s on 8 vCPUs (AMD EPYC).", "r²SCAN relaxation and search for lower states, in the DFT code, 3 runs (160 atoms): 628 to 996 s each on 8 vCPUs (AMD EPYC 9755, Intel Xeon)."]}